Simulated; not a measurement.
{"material": "Fm-3m TaC(100) on Fm-3m LuN(100)", "family": "metals on semiconductors and insulators", "design": {"substrate": "LuN", "film": "TaC", "fit": 1}, "method": "One abrupt interface between two stoichiometric slabs in vacuum, at 0 K, with the film strained to the substrate. Indices are on the axes of each space group's standard setting. Each crystal was relaxed beforehand in r²SCAN+rVV10 in VASP. The learned potential PET-MAD ranked its faces and endings, and with D3 chose the arrangement, and but for magnetic metals and some other magnets set the film's thinning and inner displacements and each slab's far face, which DFT holds as they are. r²SCAN+rVV10 in our DFT code (PAW, 480 eV, dipole correction) relaxed up to 6 Å on each side of the interface, and the same atoms of each slab alone, for up to three pairs of endings. The values are those of the pair with the highest work of separation less the cost of its two cuts, which is the potential's less what the bare slabs gain in DFT. Band edges are those of the unstrained bulk crystals in HSE06, plus any spin–orbit shift from r²SCAN in VASP, lined up by the atoms' potentials in each slab's middle, and followed to the interface along any field there.", "check_against_measurements": {"summary": "The barriers were compared with published measurements on 249 pairs, whatever face was measured and with a pair's two barriers related by its measured gap, and were 0.45 eV off for electrons and 0.53 for holes (root mean square), with the largest misses on wide gaps. Their differences between two substrates under one metal beat predicting none, though for electrons only narrowly without the gaps of over 5 eV, but those between two metals on one substrate didn't: they were 0.44 eV off against 0.38, though 70% of those measured at 0.2 eV or more had the right sign. The works were compared with those of 62 pairs, mostly from liquid drops on ceramics or glass and then raised by 28% (the median by which the solid metals' calculated surface energies exceed their liquids' measured surface tensions), and were 0.76 J/m² too high on average, most of all on nitrides, SiC and diamond, and their differences were worse than predicting none (1.04 against 0.54 J/m²). The dipole is unchecked. Where two metals' barriers were calculated to differ by 0.65 eV or more, the measured difference was typically a third of that, so a ranking of metals is the calculation's, and may not hold in real contacts. The 25 electron barriers that were calculated at 0.6 eV or less, with 1.5 eV or more for holes, were 0.5 eV too low on average. About a fifth of the library was added after this comparison: most of its magnets, ordered alloys and semimetals, every crystal of over 24 atoms, and those with Pr, Nd or a noble gas. Eleven electron barriers with those metals, seven of them Cr's, were then 0.77 eV off, or 0.43 without Cr on BN, which was 2.2 eV too low. Three more were stopped unfinished.", "properties": {"electron barrier": {"bar": "missed, with an error in a change of substrate of 0.63 eV, against a bar of 0.40 and 1.31 for predicting no change", "least_change_taken_as_resolved": "0.65 eV"}, "hole barrier": {"bar": "missed, with an error in a change of substrate of 0.80 eV, against a bar of 0.40 and 1.71 for predicting no change", "least_change_taken_as_resolved": "0.8 eV"}}, "failed": {"a barrier's change between two metals on one substrate": "an error of 0.44 eV, against a bar of 0.40 and 0.38 for predicting no change", "work of separation": "an error in a change of 1.04 J/m², against a bar of 0.45 and 0.54 for predicting no change"}}, "warnings": ["The 4f electrons of Lu are held in the core, as for a trivalent atom, by pslibrary's PAW files with an added f projector that was set by agreement with VASP.", "Nothing tests how far the two crystals would react in time, or whether this interface could be grown. Other faces, endings or oxygen contents can give very different values."], "caution": "Some of these results are doubtful; see the notes after them.", "substrate": {"formula": "LuN", "space_group": "Fm-3m", "lattice_lengths_A": [4.716, 4.716, 4.716], "face": "(100)", "cells_in_the_ending": 1, "outer_planes_before_relaxing": "LuN, LuN at 2.4 Å", "on_the_relaxed_bare_face": "each element's outermost atom lies at a depth of 0.0 Å for Lu and 0.0 Å for N", "hse06_gap_eV": 1.06, "r2scan_rvv10_gap_without_spin_orbit_coupling_eV": 0.58, "spin_orbit_coupling_included": true, "bare_ionisation_energy_eV": 3.95, "bare_electron_affinity_eV": 2.89}, "film": {"formula": "TaC", "space_group": "Fm-3m", "lattice_lengths_A": [4.455, 4.455, 4.455], "face": "(100)", "cells_in_the_ending": 1, "outer_planes_before_relaxing": "TaC, TaC at 2.2 Å", "on_the_relaxed_bare_face": "each element's outermost atom lies at a depth of 0.0 Å for C and 0.2 Å for Ta", "note": "The lattice lengths are the unstrained crystal's, and the bare levels the strained film's.", "bare_work_function_eV": 3.71}, "fit": "9 cells of TaC(100) on 8 of LuN(100), with [01-1] along [001], in 89.0 Å² and 268 atoms; the film is strained by −0.2% and −0.2% in the plane and +0.3% along its normal", "values": {"electron_barrier_eV": -0.07, "hole_barrier_eV": 1.14, "work_of_separation_J_per_m2": 1.03, "shortest_distance_across_A": 2.03, "interface_dipole_eV": 0.89}, "standard_errors": {"electron_barrier_eV": 0.2, "hole_barrier_eV": 0.2, "interface_dipole_eV": 0.2}, "definitions": {"electron_barrier_eV": "The substrate's conduction edge less the Fermi level.", "hole_barrier_eV": "The Fermi level less the substrate's valence edge.", "work_of_separation_J_per_m2": "The energy to part the interface into two relaxed slabs, with the film still strained.", "shortest_distance_across_A": "The shortest distance between an atom of the substrate and one of the film.", "interface_dipole_eV": "How far joining raises the film's levels against the substrate's, from where a common vacuum level puts them.", "standard_errors": "Rough allowances for tied endings, a field in a slab, charge in r²SCAN's bands or a semimetal's gap on the k-mesh. They aren't statistical, and leave out the method's own error."}, "search": ["the learned potential PET-MAD, with D3's dispersion, relaxed 32 placings, and has a work of separation of 1.21 J/m² for this one", "LuN ends, before relaxing and in one cell of its face, in LuN, LuN at 2.4 Å", "TaC ends, before relaxing and in one cell of its face, in TaC, TaC at 2.2 Å"], "other_endings": [], "bonding": "shortest distance across 2.03 Å (Ta–N, the film's atom first); contacts within 1.17 times their covalent radii and 0.7 Å of both atoms' shortest: Ta–N 1.1 per nm² at 2.03 Å, C–Lu 4.5 per nm² at 2.85–2.86 Å, Ta–Lu 13.5 per nm² at 3.16–3.45 Å", "structure": {"cell_A": [[6.669, 6.669, 0.0], [-6.669, 6.669, 0.0], [0.0, 0.0, 50.4]], "symbols": "Lu N Lu N Lu N Lu N Lu N Lu N Lu N Lu N Lu N Lu N Lu N Lu N Lu N Lu N Lu N Lu N Lu N Lu N Lu N Lu N Lu N Lu N Lu N Lu N Lu N Lu N Lu N Lu N Lu N Lu N Lu N Lu N Lu N Lu N Lu N Lu N Lu N Lu N Lu N Lu N Lu N Lu N Lu N Lu N Lu N Lu N Lu N Lu N Lu N Lu N Lu N Lu N Lu N Lu N Lu N Lu N Lu N Lu N Lu N Lu N Lu N Lu N Lu N Lu N Lu N Lu N Lu N Lu N Lu N Lu N Lu N Lu N Lu N Lu N Lu N Lu N Lu N Lu N Lu N Lu N Ta C Ta C Ta C Ta C Ta C Ta C Ta C Ta C Ta C Ta C Ta C Ta C Ta C Ta C Ta C Ta C Ta C Ta C Ta C Ta C Ta C Ta C Ta C Ta C Ta C Ta C Ta C Ta C Ta C Ta C Ta C Ta C Ta C Ta C Ta C Ta C Ta C Ta C Ta C Ta C Ta C Ta C Ta C Ta C Ta C Ta C Ta C Ta C Ta C Ta C Ta C Ta C Ta C Ta C", "substrate_atoms": 160, "positions_from_the_learned_potential_A": [[-1.67, 5.0, 7.62], [0.0, 6.67, 7.62], [-3.33, 3.33, 9.92], [-1.67, 5.0, 9.9], [-1.67, 5.0, 12.26], [-0.0, 3.33, 12.26], [-3.33, 3.33, 14.62], [-1.67, 5.0, 14.62], [-1.67, 5.0, 16.98], [-3.33, 3.33, 16.98], [-3.33, 3.33, 19.34], [-1.67, 5.0, 19.34], [-1.67, 5.0, 21.69], [-3.33, 3.33, 21.69], [-3.33, 3.33, 24.05], [-1.67, 5.0, 24.05], [-1.67, 5.0, 26.4], [-3.33, 3.34, 26.38], [3.34, 10.0, 28.79], [-1.67, 5.0, 28.63], [-1.67, 8.34, 7.62], [0.0, 10.0, 7.62], [-3.33, 6.67, 9.92], [-1.67, 8.34, 9.9], [-1.67, 8.34, 12.26], [-0.0, 6.67, 12.26], [-3.33, 6.67, 14.62], [-1.67, 8.34, 14.62], [-1.67, 8.34, 16.98], [-3.33, 6.67, 16.98], [-3.33, 6.67, 19.34], [-1.67, 8.34, 19.34], [-1.67, 8.34, 21.69], [-3.33, 6.67, 21.69], [-3.33, 6.67, 24.05], [-1.67, 8.34, 24.05], [-1.63, 8.33, 26.41], [-3.35, 6.69, 26.43], [-3.32, 6.65, 28.71], [-1.63, 8.34, 28.64], [-5.0, 8.34, 7.62], [-3.33, 10.0, 7.62], [-6.67, 6.67, 9.92], [1.67, 1.67, 9.9], [1.67, 1.67, 12.26], [-3.33, 6.67, 12.26], [0.0, 0.0, 14.62], [1.67, 1.67, 14.62], [1.67, 1.67, 16.98], [0.0, 0.0, 16.98], [0.0, 0.0, 19.34], [1.67, 1.67, 19.34], [1.67, 1.67, 21.69], [0.0, 0.0, 21.69], [0.0, 0.0, 24.05], [1.67, 1.67, 24.05], [-5.0, 8.33, 26.36], [0.02, 0.02, 26.43], [-0.02, 13.32, 28.71], [-5.0, 8.34, 29.06], [1.67, 5.0, 7.62], [3.34, 6.67, 7.62], [0.0, 3.33, 9.92], [1.67, 5.0, 9.9], [1.67, 5.0, 12.26], [3.33, 3.33, 12.26], [0.0, 3.33, 14.62], [1.67, 5.0, 14.62], [1.67, 5.0, 16.98], [0.0, 3.33, 16.98], [0.0, 3.33, 19.34], [1.67, 5.0, 19.34], [1.67, 5.0, 21.69], [0.0, 3.33, 21.69], [0.0, 3.33, 24.05], [1.67, 5.0, 24.05], [1.67, 5.03, 26.41], [0.02, 3.32, 26.43], [-0.02, 3.35, 28.71], [1.67, 5.04, 28.64], [1.67, 8.34, 7.62], [-3.33, 3.34, 7.62], [0.0, 6.67, 9.92], [1.67, 8.34, 9.9], [1.67, 8.34, 12.26], [3.33, 6.67, 12.26], [0.0, 6.67, 14.62], [1.67, 8.34, 14.62], [1.67, 8.34, 16.98], [0.0, 6.67, 16.98], [0.0, 6.67, 19.34], [1.67, 8.34, 19.34], [1.67, 8.34, 21.69], [0.0, 6.67, 21.69], [0.0, 6.67, 24.05], [1.67, 8.34, 24.05], [1.67, 8.33, 26.41], [-0.01, 6.66, 26.39], [-0.0, 6.66, 28.8], [1.67, 8.34, 28.6], [-5.0, 5.0, 7.62], [-3.33, 6.67, 7.62], [0.0, 10.0, 9.92], [-5.0, 5.0, 9.9], [-5.0, 5.0, 12.26], [3.33, 10.0, 12.26], [-0.0, 10.0, 14.62], [-5.0, 5.0, 14.62], [1.67, 11.67, 16.98], [-0.0, 10.0, 16.98], [-0.0, 10.0, 19.34], [1.67, 11.67, 19.34], [-5.0, 5.0, 21.69], [-0.0, 10.0, 21.69], [-0.0, 10.0, 24.05], [1.67, 11.67, 24.05], [1.67, 11.63, 26.41], [-0.01, 10.01, 26.38], [-0.0, 10.0, 28.79], [1.67, 11.63, 28.64], [-1.67, 11.67, 7.62], [-6.67, 6.67, 7.62], [-3.33, 10.0, 9.92], [5.0, 5.0, 9.9], [5.0, 5.0, 12.26], [-0.0, 10.0, 12.26], [3.33, 3.33, 14.62], [5.0, 5.0, 14.62], [5.0, 5.0, 16.98], [3.33, 3.33, 16.98], [3.33, 3.33, 19.34], [5.0, 5.0, 19.34], [5.0, 5.0, 21.69], [3.33, 3.33, 21.69], [3.33, 3.33, 24.05], [-1.67, 11.67, 24.05], [-1.67, 11.67, 26.4], [3.31, 3.32, 26.43], [-3.32, 10.02, 28.71], [5.0, 5.0, 28.63], [-1.67, 1.67, 7.62], [0.0, 3.34, 7.62], [3.34, 6.67, 9.92], [-1.67, 1.67, 9.9], [-1.67, 1.67, 12.26], [6.67, 6.67, 12.26], [3.33, 6.67, 14.62], [-1.67, 1.67, 14.62], [5.0, 8.34, 16.98], [3.33, 6.67, 16.98], [3.33, 6.67, 19.34], [5.0, 8.34, 19.34], [-1.67, 1.67, 21.69], [3.33, 6.67, 21.69], [3.33, 6.67, 24.05], [5.0, 8.34, 24.05], [4.97, 8.33, 26.41], [3.34, 6.66, 26.39], [3.34, 6.66, 28.79], [4.96, 8.34, 28.64], [1.67, 3.88, 42.56], [1.67, 6.1, 42.78], [-0.56, 3.88, 40.42], [1.66, 3.88, 40.5], [1.67, 3.88, 38.25], [-5.0, 8.32, 38.25], [-0.55, 3.87, 36.0], [1.66, 3.88, 36.03], [1.67, 3.8, 33.82], [-0.57, 3.89, 33.8], [-0.58, 3.9, 31.76], [1.67, 3.87, 31.48], [3.89, 6.1, 42.56], [3.89, 8.33, 42.78], [1.67, 6.1, 40.42], [3.89, 6.1, 40.5], [3.89, 6.1, 38.25], [-2.78, 10.55, 38.25], [1.67, 6.11, 36.0], [3.89, 6.1, 36.04], [3.86, 6.14, 33.82], [1.66, 6.08, 33.79], [1.67, 6.09, 31.71], [3.88, 6.12, 31.47], [-0.55, 1.66, 42.56], [-0.55, 3.88, 42.78], [3.89, 8.32, 40.42], [-0.56, 1.65, 40.5], [-0.56, 1.66, 38.25], [-0.56, 12.77, 38.25], [3.89, 8.32, 36.0], [-0.56, 1.66, 36.03], [-0.47, 1.66, 33.81], [3.91, 8.33, 33.79], [3.91, 8.33, 31.71], [-0.54, 1.66, 31.48], [-2.78, 8.33, 42.56], [-2.78, 10.55, 42.78], [-5.0, 8.32, 40.42], [-2.78, 8.32, 40.5], [-2.78, 8.32, 38.25], [-2.78, 6.1, 38.25], [-5.0, 8.32, 36.03], [-2.78, 8.33, 36.03], [-2.86, 8.33, 33.82], [-5.0, 8.33, 33.72], [-5.0, 8.33, 31.28], [-2.79, 8.33, 31.48], [-0.55, 10.55, 42.56], [-0.55, 12.77, 42.78], [-2.78, 10.55, 40.42], [-0.56, 10.55, 40.5], [-0.56, 10.55, 38.25], [-0.56, 8.32, 38.25], [-2.78, 10.54, 36.0], [-0.56, 10.55, 36.04], [-0.53, 10.51, 33.82], [-2.77, 10.56, 33.8], [-2.76, 10.57, 31.75], [-0.54, 10.54, 31.47], [-5.0, 6.1, 42.56], [-5.0, 8.33, 42.78], [-0.56, 12.77, 40.42], [-5.0, 6.1, 40.5], [-5.0, 6.1, 38.25], [1.67, 10.55, 38.25], [-0.55, 12.78, 36.0], [-5.01, 6.1, 36.03], [-5.0, 6.19, 33.82], [-0.57, 12.76, 33.8], [-0.57, 12.75, 31.75], [-5.0, 6.12, 31.48], [-0.55, 6.1, 42.56], [-0.55, 8.33, 42.78], [-2.78, 6.1, 40.42], [-0.56, 6.1, 40.5], [-0.56, 6.1, 38.25], [-0.56, 3.88, 38.25], [-2.78, 6.11, 36.0], [-0.56, 6.1, 36.04], [-0.52, 6.14, 33.82], [-2.77, 6.09, 33.8], [-2.76, 6.08, 31.75], [-0.54, 6.12, 31.47], [1.67, 8.33, 42.56], [1.67, 10.55, 42.78], [-0.56, 8.32, 40.42], [1.66, 8.32, 40.5], [1.67, 8.32, 38.25], [1.67, 6.1, 38.25], [-0.56, 8.32, 35.99], [1.66, 8.33, 36.05], [1.66, 8.32, 33.84], [-0.58, 8.33, 33.79], [-0.57, 8.33, 31.71], [1.67, 8.33, 31.53], [-2.78, 3.88, 42.56], [-2.78, 6.1, 42.78], [1.67, 10.55, 40.42], [-2.78, 3.88, 40.5], [-2.78, 3.88, 38.25], [3.89, 8.32, 38.25], [1.67, 10.55, 36.0], [-2.78, 3.88, 36.04], [-2.81, 3.85, 33.82], [1.66, 10.57, 33.79], [1.67, 10.57, 31.71], [-2.79, 3.87, 31.47]], "relaxed_positions_A": [[-1.67, 5.0, 7.62], [0.0, 6.67, 7.62], [-3.33, 3.33, 9.92], [-1.67, 5.0, 9.9], [-1.67, 5.0, 12.26], [0.0, 3.33, 12.26], [-3.33, 3.33, 14.62], [-1.67, 5.0, 14.62], [-1.67, 5.0, 16.98], [-3.33, 3.33, 16.98], [-3.33, 3.33, 19.34], [-1.67, 5.0, 19.34], [-1.67, 5.0, 21.69], [-3.33, 3.33, 21.69], [-3.33, 3.33, 24.05], [-1.67, 5.0, 24.05], [-1.67, 5.0, 26.39], [-3.32, 3.34, 26.38], [3.33, 10.0, 28.76], [-1.67, 5.0, 28.63], [-1.67, 8.34, 7.62], [0.0, 10.0, 7.62], [-3.33, 6.67, 9.92], [-1.67, 8.34, 9.9], [-1.67, 8.34, 12.26], [0.0, 6.67, 12.26], [-3.33, 6.67, 14.62], [-1.67, 8.34, 14.62], [-1.67, 8.34, 16.98], [-3.33, 6.67, 16.98], [-3.33, 6.67, 19.34], [-1.67, 8.34, 19.34], [-1.67, 8.34, 21.69], [-3.33, 6.67, 21.69], [-3.33, 6.67, 24.05], [-1.67, 8.34, 24.05], [-1.64, 8.34, 26.41], [-3.36, 6.69, 26.45], [-3.29, 6.63, 28.72], [-1.62, 8.34, 28.66], [-5.0, 8.34, 7.62], [-3.33, 10.0, 7.62], [-6.67, 6.67, 9.92], [1.67, 1.67, 9.9], [1.67, 1.67, 12.26], [-3.33, 6.67, 12.26], [0.0, 0.0, 14.62], [1.67, 1.67, 14.62], [1.67, 1.67, 16.98], [0.0, 0.0, 16.98], [0.0, 0.0, 19.34], [1.67, 1.67, 19.34], [1.67, 1.67, 21.69], [0.0, 0.0, 21.69], [0.0, 0.0, 24.05], [1.67, 1.67, 24.05], [-5.0, 8.34, 26.35], [0.02, 0.02, 26.45], [-0.04, 13.3, 28.72], [-5.0, 8.33, 29.16], [1.67, 5.0, 7.62], [3.34, 6.67, 7.62], [0.0, 3.33, 9.92], [1.67, 5.0, 9.9], [1.67, 5.0, 12.26], [3.33, 3.33, 12.26], [0.0, 3.33, 14.62], [1.67, 5.0, 14.62], [1.67, 5.0, 16.98], [0.0, 3.33, 16.98], [0.0, 3.33, 19.34], [1.67, 5.0, 19.34], [1.67, 5.0, 21.69], [0.0, 3.33, 21.69], [0.0, 3.33, 24.05], [1.67, 5.0, 24.05], [1.67, 5.03, 26.41], [0.02, 3.31, 26.45], [-0.04, 3.38, 28.72], [1.67, 5.05, 28.66], [1.67, 8.34, 7.62], [-3.33, 3.34, 7.62], [0.0, 6.67, 9.92], [1.67, 8.34, 9.9], [1.67, 8.34, 12.26], [3.33, 6.67, 12.26], [0.0, 6.67, 14.62], [1.67, 8.34, 14.62], [1.67, 8.34, 16.98], [0.0, 6.67, 16.98], [0.0, 6.67, 19.34], [1.67, 8.34, 19.34], [1.67, 8.34, 21.69], [0.0, 6.67, 21.69], [0.0, 6.67, 24.05], [1.67, 8.34, 24.05], [1.67, 8.34, 26.4], [-0.01, 6.66, 26.38], [0.0, 6.67, 28.76], [1.67, 8.34, 28.59], [-5.0, 5.0, 7.62], [-3.33, 6.67, 7.62], [0.0, 10.0, 9.92], [-5.0, 5.0, 9.9], [-5.0, 5.0, 12.26], [3.33, 10.0, 12.26], [0.0, 10.0, 14.62], [-5.0, 5.0, 14.62], [1.67, 11.67, 16.98], [0.0, 10.0, 16.98], [0.0, 10.0, 19.34], [1.67, 11.67, 19.34], [-5.0, 5.0, 21.69], [0.0, 10.0, 21.69], [0.0, 10.0, 24.05], [1.67, 11.67, 24.05], [1.67, 11.64, 26.41], [-0.01, 10.01, 26.38], [0.0, 10.0, 28.76], [1.67, 11.63, 28.66], [-1.67, 11.67, 7.62], [-6.67, 6.67, 7.62], [-3.33, 10.0, 9.92], [5.0, 5.0, 9.9], [5.0, 5.0, 12.26], [0.0, 10.0, 12.26], [3.33, 3.33, 14.62], [5.0, 5.0, 14.62], [5.0, 5.0, 16.98], [3.33, 3.33, 16.98], [3.33, 3.33, 19.34], [5.0, 5.0, 19.34], [5.0, 5.0, 21.69], [3.33, 3.33, 21.69], [3.33, 3.33, 24.05], [-1.67, 11.67, 24.05], [-1.67, 11.67, 26.39], [3.31, 3.31, 26.45], [-3.29, 10.04, 28.72], [5.0, 5.0, 28.63], [-1.67, 1.67, 7.62], [0.0, 3.34, 7.62], [3.34, 6.67, 9.92], [-1.67, 1.67, 9.9], [-1.67, 1.67, 12.26], [6.67, 6.67, 12.26], [3.33, 6.67, 14.62], [-1.67, 1.67, 14.62], [5.0, 8.34, 16.98], [3.33, 6.67, 16.98], [3.33, 6.67, 19.34], [5.0, 8.34, 19.34], [-1.67, 1.67, 21.69], [3.33, 6.67, 21.69], [3.33, 6.67, 24.05], [5.0, 8.34, 24.05], [4.97, 8.34, 26.41], [3.34, 6.66, 26.38], [3.33, 6.67, 28.76], [4.96, 8.34, 28.66], [1.67, 3.89, 42.6], [1.67, 6.11, 42.82], [-0.56, 3.88, 40.46], [1.66, 3.88, 40.54], [1.67, 3.88, 38.29], [-5.0, 8.33, 38.29], [-0.55, 3.87, 36.03], [1.67, 3.89, 36.09], [1.67, 3.79, 33.88], [-0.57, 3.9, 33.83], [-0.56, 3.89, 31.79], [1.67, 3.86, 31.57], [3.89, 6.11, 42.6], [3.89, 8.33, 42.82], [1.67, 6.11, 40.46], [3.89, 6.11, 40.54], [3.89, 6.11, 38.29], [-2.78, 10.55, 38.29], [1.67, 6.12, 36.02], [3.9, 6.1, 36.09], [3.84, 6.16, 33.88], [1.67, 6.07, 33.81], [1.67, 6.09, 31.73], [3.88, 6.11, 31.51], [-0.55, 1.66, 42.6], [-0.55, 3.88, 42.82], [3.89, 8.33, 40.46], [-0.56, 1.66, 40.54], [-0.56, 1.66, 38.29], [-0.56, 12.78, 38.29], [3.88, 8.33, 36.02], [-0.57, 1.66, 36.09], [-0.46, 1.66, 33.88], [3.92, 8.33, 33.81], [3.91, 8.33, 31.73], [-0.53, 1.66, 31.57], [-2.78, 8.33, 42.6], [-2.78, 10.55, 42.82], [-5.0, 8.33, 40.46], [-2.78, 8.33, 40.54], [-2.78, 8.33, 38.29], [-2.78, 6.11, 38.29], [-5.0, 8.33, 36.1], [-2.77, 8.33, 36.09], [-2.87, 8.33, 33.88], [-5.0, 8.33, 33.8], [-5.0, 8.33, 31.19], [-2.8, 8.33, 31.57], [-0.55, 10.56, 42.6], [-0.55, 12.78, 42.82], [-2.78, 10.55, 40.46], [-0.56, 10.55, 40.54], [-0.56, 10.55, 38.29], [-0.56, 8.33, 38.29], [-2.79, 10.55, 36.03], [-0.56, 10.56, 36.09], [-0.5, 10.5, 33.88], [-2.76, 10.57, 33.83], [-2.77, 10.56, 31.79], [-0.55, 10.55, 31.51], [-5.0, 6.11, 42.6], [-5.0, 8.33, 42.82], [-0.56, 12.78, 40.46], [-5.01, 6.11, 40.54], [-5.0, 6.11, 38.29], [1.67, 10.55, 38.29], [-0.54, 12.78, 36.03], [-5.0, 6.09, 36.09], [-5.0, 6.2, 33.88], [-0.57, 12.76, 33.83], [-0.56, 12.77, 31.79], [-5.0, 6.13, 31.57], [-0.55, 6.11, 42.6], [-0.55, 8.33, 42.82], [-2.78, 6.11, 40.46], [-0.56, 6.11, 40.54], [-0.56, 6.11, 38.29], [-0.56, 3.88, 38.29], [-2.78, 6.11, 36.03], [-0.56, 6.1, 36.09], [-0.5, 6.16, 33.88], [-2.76, 6.09, 33.83], [-2.77, 6.1, 31.79], [-0.55, 6.11, 31.51], [1.67, 8.33, 42.6], [1.67, 10.55, 42.82], [-0.56, 8.33, 40.46], [1.66, 8.33, 40.54], [1.67, 8.33, 38.29], [1.67, 6.11, 38.29], [-0.54, 8.33, 36.02], [1.67, 8.33, 36.09], [1.67, 8.33, 33.87], [-0.59, 8.33, 33.81], [-0.58, 8.33, 31.73], [1.67, 8.33, 31.54], [-2.78, 3.89, 42.6], [-2.78, 6.11, 42.82], [1.67, 10.55, 40.46], [-2.78, 3.88, 40.54], [-2.78, 3.88, 38.29], [3.89, 8.33, 38.29], [1.66, 10.54, 36.02], [-2.78, 3.89, 36.09], [-2.83, 3.83, 33.88], [1.67, 10.59, 33.81], [1.67, 10.57, 31.73], [-2.79, 3.88, 31.51]], "largest_force_eV_per_A": 0.074}, "notes_on_the_results": {"known_limit": "Against measurements of liquid metals on crystals with a gap, this method's works of separation did worse than predicting no change. They are those of ideal, clean faces, and can be many times the measured ones, above all on diamond, SiC and nitrides. Where our DFT code holds a lanthanide's 4f shell in the core, it uses pslibrary's PAW files with an added f projector. That projector was set by agreement with VASP, so a repeat in VASP isn't wholly independent. ", "warnings": ["The Fermi level has reached r²SCAN's own conduction band, whose carriers hold it back, so the barriers are less sure. The edges are read just behind the relaxed atoms.", "A negative barrier's size isn't reliable, since the edges were corrected after the charge had settled, and the k-mesh misses the band's extremum. It means that there is little or no barrier, and that the other is about the gap."]}, "run_times": ["structure search with the learned potential PET-MAD and D3 (268 atoms): 364 s on 16 vCPUs (AMD EPYC).", "r²SCAN+rVV10 potentials and edges of a bulk crystal in our DFT code (2 atoms): 7 s on 16 vCPUs (AMD EPYC).", "HSE06 band edges of a bulk crystal in our DFT code (2 atoms): 9 s on 16 vCPUs (AMD EPYC).", "r²SCAN+rVV10 relaxation of a slab in our DFT code, 4 runs (160 to 268 atoms): 430 to 7,066 s each on 16 vCPUs (AMD EPYC).", "r²SCAN+rVV10 single point of a slab in our DFT code (268 atoms): 3,018 s on 60 vCPUs (Intel Xeon).", "r²SCAN+rVV10 single point of a slab in our DFT code (160 atoms): 1,407 s on 16 vCPUs (AMD EPYC).", "r²SCAN+rVV10 relaxation of a slab in our DFT code (108 atoms): 78 s on 16 vCPUs (AMD EPYC).", "r²SCAN+rVV10 single point of a slab in our DFT code (108 atoms): 86 s on 16 vCPUs (AMD EPYC)."]}